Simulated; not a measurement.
{"film": "amorphous In–Ga–Zn oxide (In:Ga:Zn = 3:1:1)", "defect": "one added F", "series": "Added F atoms in amorphous In–Ga–Zn oxide (In:Ga:Zn = 3:1:1), from site to site", "method": "Plane-wave PAW DFT in our DFT code, at the one k-point (¼, ¼, ¼) and at the film's own fixed lattice. r²SCAN found the structures, with the middle of a smooth cutoff at 330 eV in the searches and then at 540 eV. HSE06, DD-PBE0 and HISS are single points at those structures, at 510 eV. DD-PBE0 has 1/ε∞ = 0.26 of exact exchange, by the film's calculated ε∞, and HISS is a double range-separated hybrid. An even number of electrons was relaxed without spin, and then tested for a lower magnetic state in r²SCAN, but not in the hybrids. \"HSE06, relaxed\" is no single point, but has each structure converged again in HSE06. At each charge DFT relaxed starting structures about the site. Where a first round of those gave a form of the wanted sort, with an even number of electrons, a learned potential proposed more. The lowest form of that sort was taken, which needn't be the lowest in the cell. Where hops were searched, it then settled, step by step, into any lower minimum that it reaches with its charge kept, either over less than 0.2 eV or, if that minimum is no hop away, by a way no higher than its lowest hop. The film wasn't annealed about it. Only the ion F⁻ was searched, between the film's atoms or in the place of an O that it pushes out. The first starts lay within about 3.5 Å of the chosen O, and were followed wherever they relaxed to. A hop moves the defect by over 1.5 Å, or changes which anions are bonded to each other. It keeps its charge all the way, and in r²SCAN has a barrier back of at least 0.15 eV. Ways on which the charge leaves for a band weren't aimed at, and don't count. A move of under 2.5 Å counts only if the ion both loses a metal and gains one. Changing places with an O was hardly searched. A hop may only cross the void that it's in, and leaving that can take several times as much, so the lowest doesn't show how mobile it is. A hop's barrier is r²SCAN's highest saddle over the start, with no zero-point energy or correction for images. Where it has several, those within 0.1 eV of that one were tested too, and some lower ones, as where its prefactor is large. Its rate adds the waiting time over any of them that lengthens the wait by a quarter or more in some method. An untested one may still be the slowest. A rate is along that one way, and counts no time in any minimum but the start. A hop's end may fall further. A single hop may be undone, so these aren't the activation energies of diffusion. Climbing-image nudged elastic bands (NEBs) ran towards the likeliest neighbouring minima. A saddle was sought at each hump, and any that converged was relaxed down both sides, until saddles, or NEBs with no hump, joined the two ends, or a few rounds had run. The lowest hops found are given, with each sort of end in turn. Rates are from harmonic transition-state theory with quantum modes and no thermal expansion, times Skodje and Truhlar's tunnelling factor for a parabolic barrier. A prefactor is one saddle's rate divided by exp(−barrier/kT), so it includes the zero-point energy, which the barrier leaves out. Every method's rate has r²SCAN's prefactor, in which any other mode within 15 cm⁻¹ of zero counts as 15. The modes are the whole cell's, at the lower cutoff. Structures and charges are r²SCAN's. A way that was still unjoined after a few rounds of NEBs was dropped, unless those put it under every joined hop, in which case more were run. In, Ga and Zn count as bonded to O, F or N within 2.65, 2.35 and 2.5 Å, and to Cl within 0.35 more. Two anions are bonded within 2.1 Å, or 2.3 with Cl. A metal's count of O leaves out an added O₂. Its bond to O is broken or made if it passes that length by 0.15 Å on both sides.", "film's_making": "The film is modelled by 8 cubic, periodic and stoichiometric cells of 168 atoms, with no surface and no hydrogen of their own. A learned potential cooled each from a melt, at 10 K/ps from 1,900 to 700 K, at no pressure. r²SCAN relaxed the cells to zero pressure, though a cube keeps a shear stress of about 1 GPa, and aged them: it put a vacancy (neutral, and +2) or a proton at each O, or a hydride beside each metal atom, relaxed, undid that and relaxed again, and kept any form that was over 0.04 eV lower with no O–O or metal–metal bond. A wider search can still find lower ones. A sputtered or ALD film isn't made so, and its structure may differ.", "known_errors": "At 14 sites of seven such defects in two compositions, r²SCAN's search was repeated with about twice the starts and paths. Two, of F and Cl in an O's place, found lower starts and hadn't ended. Of the others' 14 lowest barriers, eight stayed within 0.05 eV, and six fell, by 3 to 23%, so a lower hop is often missed. Converged again in cells four times as large, in r²SCAN at the lower cutoff, 13 barriers moved by 0.06 eV (root mean square; 4% of their mean), and one of them by about 20%. Another, which moves 26 atoms, didn't converge there. At the same structures, 94 r²SCAN barriers, none of them O₂'s, differed in VASP by 0.05 eV (root mean square; 4% of their mean), and the oxide ion's by 9%. Against the RPA at the same structures, 131 barriers of F, Cl, N₂ and the oxide ion differed by 8% in r²SCAN, 4% in HSE06, 5% in DD-PBE0 and 14% in HISS (root mean squares, over their mean of 1.3 eV). These defects' prefactors weren't tested, and nor was the harmonic approximation.", "lab_check": "We know of no measured barrier or rate that is surely this defect's, so these values are unchecked.", "cell": {"atoms": "In42 Ga14 Zn14 O98", "side_Å": 13.01, "film's_density_g/cm³": 6.27}, "site": "cell 1, site 95, an O that was chosen at random, apart from its cell's others", "charges": [{"charge": "−1", "start": {"it_is": "a fluoride ion", "its_anions": [{"atom": "F", "its_metals_(and_how_many_O_each_has)": "In at 2.17 Å (4 O), In at 2.29 Å (5 O), In at 2.35 Å (5 O)", "Bader_charge_e": -0.81}]}, "search": "42 relaxations at neighbouring places, 43 NEBs and 41 saddles, some of which may be the same", "hops": [{"hop": "F moves to another place", "its_move_Å": 2.32, "its_metals": {"kept": "In", "lost": "In2", "gained": "InGa"}, "saddles_on_the_way": 1, "film's_change": {"furthest_move": "F by 2.32 Å", "move_over_0.5_Å": "1 F, 1 O and 1 Zn", "bonds_broken": "1 In–O and 1 Zn–O", "bonds_made": "2 Zn–O"}, "saddle": {"its_unstable_mode_moves_most": "F", "its_anions": [{"atom": "F", "its_metals_(and_how_many_O_each_has)": "Ga at 2.08 Å (4 O), In at 2.15 Å (4 O), In at 2.64 Å (4 O)", "Bader_charge_e": -0.82}], "atoms_within_3.5_Å_of_the_moving_F_xyz": "F 0.00 0.00 0.00; Ga 1.94 0.31 0.68; In -1.45 0.14 -1.58; O 0.87 1.13 1.97; O -0.84 -1.85 -1.50; O 2.19 1.08 -0.94; O -0.38 -1.94 1.74; In 1.30 -1.95 -1.21; O -0.66 1.94 -1.89; In -0.84 -0.14 2.71; O 2.39 -1.56 0.52; In -1.66 -2.66 0.34; Ga 1.09 2.47 -1.69; In -0.26 2.92 1.58; O -3.25 0.83 -0.85", "imaginary_wavenumber_cm⁻¹": 99}, "end": {"it_is": "a fluoride ion", "its_anions": [{"atom": "F", "its_metals_(and_how_many_O_each_has)": "Ga at 1.96 Å (4 O), In at 2.20 Å (4 O), In at 2.26 Å (4 O)", "Bader_charge_e": -0.81}]}, "end_over_the_start_eV": {"r²SCAN": 0.79, "HSE06": 0.83, "DD-PBE0": 0.84, "HISS": 0.97, "HSE06, relaxed": 0.82}, "barrier_eV": {"r²SCAN": 0.95, "HSE06": 0.94, "DD-PBE0": 0.95, "HISS": 0.98, "HSE06, relaxed": 0.94}, "barrier's_range_across_methods": {"eV": 0.03, "percent_of_their_mean": 4}, "zero-point_change_eV": 0.01, "rates": {"100 °C": {"prefactor_THz": 1.8, "log10_of_the_rate_per_second": {"r²SCAN": -0.6, "HSE06": -0.5, "DD-PBE0": -0.5, "HISS": -0.9, "HSE06, relaxed": -0.5}, "range_in_decades": 0.5}, "250 °C": {"prefactor_THz": 1.9, "log10_of_the_rate_per_second": {"r²SCAN": 3.1, "HSE06": 3.2, "DD-PBE0": 3.1, "HISS": 2.9, "HSE06, relaxed": 3.2}, "range_in_decades": 0.3}, "400 °C": {"prefactor_THz": 1.9, "log10_of_the_rate_per_second": {"r²SCAN": 5.2, "HSE06": 5.2, "DD-PBE0": 5.2, "HISS": 5.0, "HSE06, relaxed": 5.2}, "range_in_decades": 0.3}}, "notes": ["In HISS there is little or no barrier back, so the end wouldn't last."]}, {"hop": "F moves to another place", "its_move_Å": 1.52, "its_metals": {"kept": "In2", "lost": "In", "gained": "In"}, "saddles_on_the_way": 1, "film's_change": {"furthest_move": "O by 3.43 Å", "move_over_0.5_Å": "3 O, 1 F, 1 Zn and 1 Ga", "bonds_broken": "5 In–O, 1 Ga–O and 1 Zn–O", "bonds_made": "3 In–O, 1 Ga–O and 2 Zn–O"}, "saddle": {"its_unstable_mode_moves_most": "O", "its_anions": [{"atom": "F", "its_metals_(and_how_many_O_each_has)": "In at 2.12 Å (5 O), In at 2.19 Å (5 O), In at 2.32 Å (5 O)", "Bader_charge_e": -0.77}], "moving_O's_metals": "Ga at 1.88 Å (5 O), In at 2.15 Å (5 O), In at 2.51 Å (5 O), In at 2.52 Å (5 O)", "atoms_within_3.5_Å_of_the_moving_O_xyz": "O 0.00 0.00 0.00; Ga 1.60 0.92 0.32; In 0.95 -1.19 -1.52; F -2.37 0.17 0.51; In -1.73 0.83 -1.62; In -1.13 0.74 2.13; O -1.26 -1.17 -1.88; O 0.52 2.05 1.49; O 2.39 -1.02 0.11; O 1.82 1.75 -1.30; In -2.18 -1.94 -0.06; O 0.26 -0.08 3.47", "imaginary_wavenumber_cm⁻¹": 94}, "end": {"it_is": "a fluoride ion", "its_anions": [{"atom": "F", "its_metals_(and_how_many_O_each_has)": "In at 2.09 Å (4 O), In at 2.17 Å (5 O), In at 2.52 Å (5 O)", "Bader_charge_e": -0.79}]}, "end_over_the_start_eV": {"r²SCAN": 0.5, "HSE06": 0.59, "DD-PBE0": 0.6, "HISS": 0.78, "HSE06, relaxed": 0.58}, "barrier_eV": {"r²SCAN": 1.49, "HSE06": 1.67, "DD-PBE0": 1.69, "HISS": 1.94, "HSE06, relaxed": 1.66}, "barrier's_range_across_methods": {"eV": 0.44, "percent_of_their_mean": 26}, "zero-point_change_eV": -0.05, "rates": {"100 °C": {"prefactor_THz": 10.0, "log10_of_the_rate_per_second": {"r²SCAN": -7.1, "HSE06": -9.5, "DD-PBE0": -9.7, "HISS": -13.1, "HSE06, relaxed": -9.4}, "range_in_decades": 6.0}, "250 °C": {"prefactor_THz": 8.3, "log10_of_the_rate_per_second": {"r²SCAN": -1.5, "HSE06": -3.1, "DD-PBE0": -3.3, "HISS": -5.7, "HSE06, relaxed": -3.1}, "range_in_decades": 4.3}, "400 °C": {"prefactor_THz": 7.5, "log10_of_the_rate_per_second": {"r²SCAN": 1.7, "HSE06": 0.4, "DD-PBE0": 0.3, "HISS": -1.6, "HSE06, relaxed": 0.5}, "range_in_decades": 3.3}}}], "barriers_of_the_other_hops_that_were_found,_in_r²SCAN_at_the_lower_cutoff_eV": [1.54, 1.81, 2.07, 2.59, 2.69], "notes": ["While its hops were searched, it settled 0.05 eV under the first search's lowest form, in r²SCAN, and they start from there."]}], "note_on_the_runs": "A run of rough relaxations has up to four, with the time of all and the steps of the longest.", "run_times": ["rough r²SCAN relaxations of a search, in our DFT code, 12 runs (169 atoms): 126 to 1,143 s each on 4 vCPUs (AMD EPYC, AMD EPYC 9755, Intel Xeon).", "rough r²SCAN bands, with their saddles and descents, in our DFT code, 43 runs (169 atoms): 467 to 8,015 s each on 4 vCPUs (AMD EPYC, Intel Xeon).", "r²SCAN saddle search and single point, in our DFT code, 2 runs (169 atoms): 299 to 358 s each on 8 vCPUs (AMD EPYC 9755).", "single points in HSE06, DD-PBE0, HISS, with the search for lower states, in our DFT code, 4 runs (169 atoms): 39 to 46 s each on one H100.", "HSE06 saddle search and single point, in our DFT code, 2 runs (169 atoms): 37 to 40 s each on one H100.", "r²SCAN relaxation and single point, in our DFT code, 2 runs (169 atoms): 305 to 385 s each on 8 vCPUs (AMD EPYC 9755, Intel Xeon).", "HSE06 relaxation and single point, in our DFT code, 2 runs (169 atoms): 22 to 35 s each on one H100.", "the whole cell's rough r²SCAN force constants, by finite differences, in our DFT code, 3 runs (169 atoms): 216 to 239 s each on one H100."]}